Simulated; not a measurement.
{"material": "P-3m1 GeSb₄Te₇(0001) on F-43m GaP(110)", "family": "junctions of semiconductors and insulators", "design": {"substrate": "GaP", "film": "GeSb4Te7", "fit": 1}, "method": "Our DFT code. r²SCAN+rVV10 with PAW at 480 eV and a dipole correction, on two stoichiometric slabs that meet at one interface, in vacuum. A metal's slab is about 12 Å thick, and another's about 18 to 22 Å, or less in the densest crystals. The learned potential PET-MAD, with D3, thins the strained film, relaxes each slab's far face, and searches the placings of a few stored endings. It moves a magnetic metal, and some other magnets, only as a whole, and those thin as a usual metal does. For up to three pairs of endings, DFT then relaxes up to 6 Å on each side of the interface, with the rest of the film rigid, and the same atoms of each slab alone. The values are those of the pair with the highest work of separation less the cost of its two cuts, which is the potential's less what the bare slabs gain in DFT. Band edges are the unstrained bulk crystals' in HSE06, plus spin–orbit shifts from r²SCAN in VASP where an element is as heavy as Cu (in a magnet, only with Se, Br, Te or I). They are lined up by the atoms' potentials in each slab's middle, and followed to the interface along any field there. Where a metal's carriers enter r²SCAN's own bands, they are read just behind the relaxed atoms. The crystals were relaxed once beforehand in VASP's r²SCAN+rVV10, and PET-MAD ranked their faces.", "check_against_measurements": {"summary": "The valence offsets were compared with published measurements on 103 pairs, whatever face was measured, and the conduction offsets on 40, many of them derived from measured gaps. They were 0.91 and 0.93 eV off (root mean square). Half of the valence offsets were within 0.38 eV, but 19 missed by over 1 eV, and the worst by 3.9 eV. Sorted afterwards, those with a face that is said to be made neutral by a partly filled plane, or with a warning of a field, did no better than predicting no change, and those with a gap of over 6 eV were about 1.2 eV off. The work and the dipole are unchecked. About a fifth of the library was added after this comparison: most of its magnets, ordered alloys and semimetals, every crystal of over 24 atoms, and those with Pr, Nd or a noble gas.", "properties": {"valence offset": {"bar": "missed, with a mean error in a change of 0.92 eV, against a bar of 0.35 and 1.76 for predicting no change", "least_change_taken_as_resolved": "0.95 eV"}, "conduction offset": {"bar": "missed, with a mean error in a change of 0.70 eV, against a bar of 0.35 and 1.42 for predicting no change", "least_change_taken_as_resolved": "0.95 eV"}}}, "known_limit": "Our DFT code often warns that a k-mesh, which is shifted off Γ, lacks the crystal's symmetry. For 107 bulk crystals with that warning, the HSE06 gaps were within 0.1 eV of VASP's. Its effect on the slabs is untested.", "no_result": "The band edges of bulk GeSb₄Te₇ couldn't be calculated, so no DFT was run on the interface. The electrons did not reach self-consistency.", "run_times": ["structure search with the learned potential PET-MAD and D3 (140 atoms): 245 s on 16 vCPUs (AMD EPYC).", "r²SCAN+rVV10 potentials and edges of a bulk crystal in our DFT code, 2 runs (2 to 12 atoms): 3 to 17 s each on 16 vCPUs (AMD EPYC).", "HSE06 band edges of a bulk crystal in our DFT code, 2 runs (2 to 12 atoms): 8 to 36 s each on 16 vCPUs (AMD EPYC, Intel Xeon)."]}